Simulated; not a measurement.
{"formula": "PdPt3Si4", "space_group": "Pm", "property": "Bader charges", "method": {"name": "r²SCAN, with Bader's analysis of the density", "program": "our DFT code", "known_error": "In our tests on over 100 crystals, our DFT code's and VASP's mean charges of an element differed by 0.01 e in the median, and by about 0.3 e at most, in perchlorates, where our DFT code's match a calculation with all the electrons."}, "notes": ["Sites are numbered by element in the order of the structure's list, and are given only where an element's atoms differ by 0.05 e or more.", "A Bader charge is not an oxidation state: in a salt it's usually smaller, and in an alloy it also counts how the atoms share the space.", "Our own script averages the atoms' charges, and gives any maximum of the density on a bond between two like atoms of a non-metal or metalloid to those atoms.", "Electrons between the atoms, as in an electride, count as an atom's unless the density has a maximum there.", "The values leave out spin–orbit coupling."], "structure": {"cell": {"a": 5.596, "b": 3.58, "c": 5.991, "beta": 89.94}, "sites": [["Pd", "1a", 0, 0, 0], ["Pt", "1a", 0.5002, 0, 0.1085], ["Pt", "1b", 0.494, 0.5, 0.4984], ["Pt", "1b", 0.9927, 0.5, 0.6158], ["Si", "1a", 0.3171, 0, 0.724], ["Si", "1a", 0.8183, 0, 0.3866], ["Si", "1b", 0.1781, 0.5, 0.2259], ["Si", "1b", 0.6722, 0.5, 0.8857]], "relaxed_in": "r²SCAN", "starting_structure": "a guess, made by putting other elements into another crystal's structure, and relaxing or resizing it with learned potentials"}, "values": {"mean_charges_e": {"Pd": -0.55, "Pt": -1.18, "Si": 1.02}, "charges_of_unlike_sites_e": {"Pt1": -1.22, "Pt2": -1.18, "Pt3": -1.14, "Si1": 1.05, "Si2": 1.0, "Si3": 0.9, "Si4": 1.13}, "mean_basin_volumes_Å3": {"Pd": 16.5, "Pt": 19.8, "Si": 11.0}}, "ground_state": {"method": "r²SCAN", "program": "our DFT code", "energy_above_hull_meV_per_atom": 0, "magnetic_order": "none"}, "run_times": {"this_property": ["Our DFT code, r²SCAN single point with Bader charges (8 atoms, 720 k-points): 18 s on 16 vCPUs (AMD EPYC)."]}}